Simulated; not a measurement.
{"series": "Diffusion of Mo along the Σ9 (221)[1-10] symmetric tilt boundary of metals", "what_changes": "the host", "about": "These values are gathered from the members' own records, and the series may have further members that aren't given here. A pair of members is compared in the methods that have both. The methods disagree on it if two put it in opposite orders, each by more than any stated margin, and it's otherwise too close to tell if one is within that margin. Signs are counted likewise. A percentage is null where the mean size is within the margin. Agreement between methods doesn't show that they're right.", "quantities": [{"quantity": "activation energy in the easiest direction, in eV", "methods_and_checks": ["r²SCAN forms and saddles in the DFT code, from a learned potential's search, with the other methods as single points on those structures, scaled to their own lattices. They're at 0 K, with one defect in a small periodic cell. Each activation energy counts from the lowest state in its own cell, so a boundary that binds the mover can have a higher one than the crystal and still carry more. H, B, C, N and O were made to travel only as interstitials. This sort missed its lab check, of activation energies in metals. Differences between guests in one metal were off by 0.41 eV, or 148% of their measured size. Differences between metals' self-diffusion were off by 0.50 eV, or 54% of their measured size. Most guests' measurements are of the triple product, which includes segregation, and were compared with the route's top over the guest in the perfect crystal. The median of three of our higher-energy boundaries stood for a polycrystal. Each was taken in its easiest direction, though a real polycrystal needs the harder ones too."], "members": [{"member": "Rh (fcc)", "r²SCAN": 2.5, "PBEsol": 2.66, "RPBE": 2.31}, {"member": "Ir (fcc)", "r²SCAN": 3.18, "PBEsol": 3.38, "RPBE": 2.98}], "agreement": {"margin": 0.05, "all methods": {"on_each_member's_sign": {"agree": 2, "disagree": 0}, "on_each_pair's_order": {"agree": 1, "disagree": 0}}, "PBEsol against r²SCAN": {"on_each_member's_sign": {"agree": 2, "disagree": 0}, "on_each_pair's_order": {"agree": 1, "disagree": 0}, "mean_difference": 0.18, "mean_absolute_difference_as_percent_of_the_mean_size": 6.3, "mean_absolute_difference_in_changes_between_members_as_percent_of_their_mean_size": 5.9}, "RPBE against r²SCAN": {"on_each_member's_sign": {"agree": 2, "disagree": 0}, "on_each_pair's_order": {"agree": 1, "disagree": 0}, "mean_difference": -0.195, "mean_absolute_difference_as_percent_of_the_mean_size": 6.9, "mean_absolute_difference_in_changes_between_members_as_percent_of_their_mean_size": 1.5}}}, {"quantity": "segregation energy of the lowest state, in eV (negative where it's bound)", "methods_and_checks": ["r²SCAN forms and saddles in the DFT code, from a learned potential's search, with the other methods as single points on those structures, scaled to their own lattices. They're at 0 K, with one defect in a small periodic cell. Each activation energy counts from the lowest state in its own cell, so a boundary that binds the mover can have a higher one than the crystal and still carry more. H, B, C, N and O were made to travel only as interstitials. This sort missed its lab check, of activation energies in metals. Differences between guests in one metal were off by 0.41 eV, or 148% of their measured size. Differences between metals' self-diffusion were off by 0.50 eV, or 54% of their measured size. Most guests' measurements are of the triple product, which includes segregation, and were compared with the route's top over the guest in the perfect crystal. The median of three of our higher-energy boundaries stood for a polycrystal. Each was taken in its easiest direction, though a real polycrystal needs the harder ones too."], "members": [{"member": "Rh (fcc)", "r²SCAN": -0.17, "PBEsol": -0.17, "RPBE": -0.15}, {"member": "Ir (fcc)", "r²SCAN": -0.2, "PBEsol": -0.19, "RPBE": -0.18}], "agreement": {"margin": 0.05, "all methods": {"on_each_member's_sign": {"agree": 2, "disagree": 0}, "on_each_pair's_order": {"agree": 0, "disagree": 0, "too_close_to_tell": 1}}, "PBEsol against r²SCAN": {"on_each_member's_sign": {"agree": 2, "disagree": 0}, "on_each_pair's_order": {"agree": 0, "disagree": 0, "too_close_to_tell": 1}, "mean_difference": 0.005, "mean_absolute_difference_as_percent_of_the_mean_size": 2.7, "mean_absolute_difference_in_changes_between_members_as_percent_of_their_mean_size": null}, "RPBE against r²SCAN": {"on_each_member's_sign": {"agree": 2, "disagree": 0}, "on_each_pair's_order": {"agree": 0, "disagree": 0, "too_close_to_tell": 1}, "mean_difference": 0.02, "mean_absolute_difference_as_percent_of_the_mean_size": 10.8, "mean_absolute_difference_in_changes_between_members_as_percent_of_their_mean_size": null}}}, {"quantity": "activation energy in the easiest direction less the perfect crystal's, in eV", "methods_and_checks": ["r²SCAN forms and saddles in the DFT code, from a learned potential's search, with the other methods as single points on those structures, scaled to their own lattices. They're at 0 K, with one defect in a small periodic cell. Each activation energy counts from the lowest state in its own cell, so a boundary that binds the mover can have a higher one than the crystal and still carry more. H, B, C, N and O were made to travel only as interstitials. This sort missed its lab check, of activation energies in metals. Differences between guests in one metal were off by 0.41 eV, or 148% of their measured size. Differences between metals' self-diffusion were off by 0.50 eV, or 54% of their measured size. Most guests' measurements are of the triple product, which includes segregation, and were compared with the route's top over the guest in the perfect crystal. The median of three of our higher-energy boundaries stood for a polycrystal. Each was taken in its easiest direction, though a real polycrystal needs the harder ones too."], "members": [{"member": "Rh (fcc)", "r²SCAN": -1.43, "PBEsol": -1.57, "RPBE": -1.38}, {"member": "Ir (fcc)", "r²SCAN": -1.45, "PBEsol": -1.58, "RPBE": -1.39}], "agreement": {"margin": 0.05, "all methods": {"on_each_member's_sign": {"agree": 2, "disagree": 0}, "on_each_pair's_order": {"agree": 0, "disagree": 0, "too_close_to_tell": 1}}, "PBEsol against r²SCAN": {"on_each_member's_sign": {"agree": 2, "disagree": 0}, "on_each_pair's_order": {"agree": 0, "disagree": 0, "too_close_to_tell": 1}, "mean_difference": -0.135, "mean_absolute_difference_as_percent_of_the_mean_size": 9.4, "mean_absolute_difference_in_changes_between_members_as_percent_of_their_mean_size": null}, "RPBE against r²SCAN": {"on_each_member's_sign": {"agree": 2, "disagree": 0}, "on_each_pair's_order": {"agree": 0, "disagree": 0, "too_close_to_tell": 1}, "mean_difference": 0.055, "mean_absolute_difference_as_percent_of_the_mean_size": 3.8, "mean_absolute_difference_in_changes_between_members_as_percent_of_their_mean_size": null}}}, {"quantity": "activation energy of that mover's dilute flux in the easiest direction less the perfect crystal's, in eV (with the segregation energy counted)", "methods_and_checks": ["r²SCAN forms and saddles in the DFT code, from a learned potential's search, with the other methods as single points on those structures, scaled to their own lattices. They're at 0 K, with one defect in a small periodic cell. Each activation energy counts from the lowest state in its own cell, so a boundary that binds the mover can have a higher one than the crystal and still carry more. H, B, C, N and O were made to travel only as interstitials. This sort missed its lab check, of activation energies in metals. Differences between guests in one metal were off by 0.41 eV, or 148% of their measured size. Differences between metals' self-diffusion were off by 0.50 eV, or 54% of their measured size. Most guests' measurements are of the triple product, which includes segregation, and were compared with the route's top over the guest in the perfect crystal. The median of three of our higher-energy boundaries stood for a polycrystal. Each was taken in its easiest direction, though a real polycrystal needs the harder ones too."], "members": [{"member": "Rh (fcc)", "r²SCAN": -1.6, "PBEsol": -1.74, "RPBE": -1.53}, {"member": "Ir (fcc)", "r²SCAN": -1.65, "PBEsol": -1.77, "RPBE": -1.57}], "agreement": {"margin": 0.05, "all methods": {"on_each_member's_sign": {"agree": 2, "disagree": 0}, "on_each_pair's_order": {"agree": 0, "disagree": 0, "too_close_to_tell": 1}}, "PBEsol against r²SCAN": {"on_each_member's_sign": {"agree": 2, "disagree": 0}, "on_each_pair's_order": {"agree": 0, "disagree": 0, "too_close_to_tell": 1}, "mean_difference": -0.13, "mean_absolute_difference_as_percent_of_the_mean_size": 8.0, "mean_absolute_difference_in_changes_between_members_as_percent_of_their_mean_size": null}, "RPBE against r²SCAN": {"on_each_member's_sign": {"agree": 2, "disagree": 0}, "on_each_pair's_order": {"agree": 0, "disagree": 0, "too_close_to_tell": 1}, "mean_difference": 0.075, "mean_absolute_difference_as_percent_of_the_mean_size": 4.6, "mean_absolute_difference_in_changes_between_members_as_percent_of_their_mean_size": null}}}]}